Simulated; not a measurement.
{"series": "The (010) films of RhSi (MnP type)", "what_changes": "the thickness", "about": "These values are gathered from the members' own records, and the series may have further members that aren't given here. A pair of members is compared in the methods that have both. The methods disagree on it if two put it in opposite orders, each by more than any stated margin, and it's otherwise too close to tell if one is within that margin. Signs are counted likewise. A percentage is null where the mean size is within the margin. Agreement between methods doesn't show that they're right.", "quantities": [{"quantity": "the ballistic conductance per area along [100], in 1/(fΩ m²)", "methods_and_checks": ["Plane-wave DFT in VASP, for perfect, free-standing cuts through the crystal, relaxed in r²SCAN in their shortest repeat, and scaled to each other method's lattice. PBEsol+SOC has spin–orbit coupling. Sizes are nominal. The ballistic conductance counts the open channels at 300 K, and isn't a resistivity. It hasn't been checked against measurements."], "members": [{"member": "0.31 nm, of Rh4Si4", "note": "In r²SCAN, PBEsol, RPBE and PBEsol+SOC the conductance changes by over half within 0.1 eV of the chemical potential, so a small error in the levels would move it much.", "r²SCAN": 0.35, "PBEsol": 0.405, "RPBE": 0.342, "PBEsol+SOC": 0.393}, {"member": "0.46 nm, of Rh6Si6", "note": "It has moments in r²SCAN, unlike the bulk in these runs. r²SCAN tends to overestimate a metal's moments, so they may be too large or spurious. The methods differ by over half on the largest moment, which is part of their spread. PBEsol's state has some spin, which PBEsol+SOC leaves out, so their difference needn't have the size, or even the sign, of spin–orbit coupling's own effect.", "r²SCAN": 0.486, "PBEsol": 0.509, "RPBE": 0.48, "PBEsol+SOC": 0.458}, {"member": "0.77 nm, of Rh10Si10", "note": "It has moments in r²SCAN, unlike the bulk in these runs. r²SCAN tends to overestimate a metal's moments, so they may be too large or spurious. The methods differ by over half on the largest moment, which is part of their spread.", "r²SCAN": 0.262, "PBEsol": 0.324, "RPBE": 0.306, "PBEsol+SOC": 0.309}, {"member": "0.93 nm, of Rh12Si12", "r²SCAN": 0.268, "PBEsol": 0.261, "RPBE": 0.25, "PBEsol+SOC": 0.23}], "agreement": {"margin": 0.004, "all methods": {"on_each_member's_sign": {"agree": 4, "disagree": 0}, "on_each_pair's_order": {"agree": 5, "disagree": 1}}, "PBEsol against r²SCAN": {"on_each_member's_sign": {"agree": 4, "disagree": 0}, "on_each_pair's_order": {"agree": 5, "disagree": 1}, "mean_difference": 0.0333, "mean_absolute_difference_as_percent_of_the_mean_size": 10.8, "mean_absolute_difference_in_changes_between_members_as_percent_of_their_mean_size": 31.7}, "RPBE against r²SCAN": {"on_each_member's_sign": {"agree": 4, "disagree": 0}, "on_each_pair's_order": {"agree": 5, "disagree": 1}, "mean_difference": 0.003, "mean_absolute_difference_as_percent_of_the_mean_size": 5.6, "mean_absolute_difference_in_changes_between_members_as_percent_of_their_mean_size": 24.9}, "PBEsol+SOC against r²SCAN": {"on_each_member's_sign": {"agree": 4, "disagree": 0}, "on_each_pair's_order": {"agree": 5, "disagree": 1}, "mean_difference": 0.006, "mean_absolute_difference_as_percent_of_the_mean_size": 11.4, "mean_absolute_difference_in_changes_between_members_as_percent_of_their_mean_size": 43.2}}}, {"quantity": "the ballistic conductance per area along [001], in 1/(fΩ m²)", "methods_and_checks": ["Plane-wave DFT in VASP, for perfect, free-standing cuts through the crystal, relaxed in r²SCAN in their shortest repeat, and scaled to each other method's lattice. PBEsol+SOC has spin–orbit coupling. Sizes are nominal. The ballistic conductance counts the open channels at 300 K, and isn't a resistivity. It hasn't been checked against measurements."], "members": [{"member": "0.31 nm, of Rh4Si4", "note": "In r²SCAN, PBEsol, RPBE and PBEsol+SOC the conductance changes by over half within 0.1 eV of the chemical potential, so a small error in the levels would move it much.", "r²SCAN": 0.427, "PBEsol": 0.489, "RPBE": 0.419, "PBEsol+SOC": 0.463}, {"member": "0.46 nm, of Rh6Si6", "note": "It has moments in r²SCAN, unlike the bulk in these runs. r²SCAN tends to overestimate a metal's moments, so they may be too large or spurious. The methods differ by over half on the largest moment, which is part of their spread. PBEsol's state has some spin, which PBEsol+SOC leaves out, so their difference needn't have the size, or even the sign, of spin–orbit coupling's own effect.", "r²SCAN": 0.509, "PBEsol": 0.632, "RPBE": 0.58, "PBEsol+SOC": 0.451}, {"member": "0.77 nm, of Rh10Si10", "note": "It has moments in r²SCAN, unlike the bulk in these runs. r²SCAN tends to overestimate a metal's moments, so they may be too large or spurious. The methods differ by over half on the largest moment, which is part of their spread.", "r²SCAN": 0.237, "PBEsol": 0.301, "RPBE": 0.299, "PBEsol+SOC": 0.28}, {"member": "0.93 nm, of Rh12Si12", "r²SCAN": 0.19, "PBEsol": 0.194, "RPBE": 0.187, "PBEsol+SOC": 0.167}], "agreement": {"margin": 0.007, "all methods": {"on_each_member's_sign": {"agree": 4, "disagree": 0}, "on_each_pair's_order": {"agree": 5, "disagree": 1}}, "PBEsol against r²SCAN": {"on_each_member's_sign": {"agree": 4, "disagree": 0}, "on_each_pair's_order": {"agree": 6, "disagree": 0}, "mean_difference": 0.0633, "mean_absolute_difference_as_percent_of_the_mean_size": 18.6, "mean_absolute_difference_in_changes_between_members_as_percent_of_their_mean_size": 31.3}, "RPBE against r²SCAN": {"on_each_member's_sign": {"agree": 4, "disagree": 0}, "on_each_pair's_order": {"agree": 6, "disagree": 0}, "mean_difference": 0.0305, "mean_absolute_difference_as_percent_of_the_mean_size": 10.6, "mean_absolute_difference_in_changes_between_members_as_percent_of_their_mean_size": 26.3}, "PBEsol+SOC against r²SCAN": {"on_each_member's_sign": {"agree": 4, "disagree": 0}, "on_each_pair's_order": {"agree": 5, "disagree": 1}, "mean_difference": -0.0005, "mean_absolute_difference_as_percent_of_the_mean_size": 11.7, "mean_absolute_difference_in_changes_between_members_as_percent_of_their_mean_size": 31.6}}}, {"quantity": "the excess energy over the bulk and any surplus element, for the nominal surface, as a mean of both faces, in J/m²", "methods_and_checks": ["Plane-wave DFT in VASP, for perfect, free-standing cuts through the crystal, relaxed in r²SCAN in their shortest repeat, and scaled to each other method's lattice. PBEsol+SOC has spin–orbit coupling. Sizes are nominal. The ballistic conductance counts the open channels at 300 K, and isn't a resistivity. It hasn't been checked against measurements."], "members": [{"member": "0.31 nm, of Rh4Si4", "note": "In r²SCAN, PBEsol, RPBE and PBEsol+SOC the conductance changes by over half within 0.1 eV of the chemical potential, so a small error in the levels would move it much.", "r²SCAN": 1.6, "PBEsol": 1.78, "RPBE": 1.3}, {"member": "0.46 nm, of Rh6Si6", "note": "It has moments in r²SCAN, unlike the bulk in these runs. r²SCAN tends to overestimate a metal's moments, so they may be too large or spurious. The methods differ by over half on the largest moment, which is part of their spread. PBEsol's state has some spin, which PBEsol+SOC leaves out, so their difference needn't have the size, or even the sign, of spin–orbit coupling's own effect.", "r²SCAN": 1.97, "PBEsol": 2.12, "RPBE": 1.62}, {"member": "0.77 nm, of Rh10Si10", "note": "It has moments in r²SCAN, unlike the bulk in these runs. r²SCAN tends to overestimate a metal's moments, so they may be too large or spurious. The methods differ by over half on the largest moment, which is part of their spread.", "r²SCAN": 1.89, "PBEsol": 2.04, "RPBE": 1.55}, {"member": "0.93 nm, of Rh12Si12", "r²SCAN": 1.86, "PBEsol": 2.02, "RPBE": 1.52}], "agreement": {"margin": 0.03, "all methods": {"on_each_member's_sign": {"agree": 4, "disagree": 0}, "on_each_pair's_order": {"agree": 5, "disagree": 0, "too_close_to_tell": 1}}, "PBEsol against r²SCAN": {"on_each_member's_sign": {"agree": 4, "disagree": 0}, "on_each_pair's_order": {"agree": 5, "disagree": 0, "too_close_to_tell": 1}, "mean_difference": 0.16, "mean_absolute_difference_as_percent_of_the_mean_size": 8.7, "mean_absolute_difference_in_changes_between_members_as_percent_of_their_mean_size": 8.8}, "RPBE against r²SCAN": {"on_each_member's_sign": {"agree": 4, "disagree": 0}, "on_each_pair's_order": {"agree": 5, "disagree": 0, "too_close_to_tell": 1}, "mean_difference": -0.332, "mean_absolute_difference_as_percent_of_the_mean_size": 18.2, "mean_absolute_difference_in_changes_between_members_as_percent_of_their_mean_size": 13.2}}}]}